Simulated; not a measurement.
{"material": "P3₁21 BaZnO₂(01-12) on I-42d AgInS₂(101)", "family": "junctions of semiconductors and insulators", "design": {"substrate": "AgInS2", "film": "BaZnO2", "fit": 1}, "method": "One abrupt interface between two stoichiometric slabs in vacuum, at 0 K, with the film strained to the substrate. Indices are on the axes of each space group's standard setting. Each crystal was relaxed beforehand in r²SCAN+rVV10 in VASP. The learned potential PET-MAD ranked its faces and endings, and with D3 chose the arrangement, and but for magnetic metals and some other magnets set the film's thinning and inner displacements and each slab's far face, which DFT holds as they are. r²SCAN+rVV10 in our DFT code (PAW, 480 eV, dipole correction) relaxed up to 6 Å on each side of the interface, and the same atoms of each slab alone, for up to three pairs of endings. The values are those of the pair with the highest work of separation less the cost of its two cuts, which is the potential's less what the bare slabs gain in DFT. Band edges are those of the unstrained bulk crystals in HSE06, plus any spin–orbit shift from r²SCAN in VASP, lined up by the atoms' potentials in each slab's middle, and followed to the interface along any field there.", "check_against_measurements": {"summary": "The valence offsets were compared with published measurements on 103 pairs, whatever face was measured, and the conduction offsets on 40, many of them derived from measured gaps. They were 0.91 and 0.93 eV off (root mean square). Half of the valence offsets were within 0.38 eV, but 19 missed by over 1 eV, and the worst by 3.9 eV. Sorted afterwards, those with a face that is said to be made neutral by a partly filled plane, or with a warning of a field, did no better than predicting no change, and those with a gap of over 6 eV were about 1.2 eV off. The work and the dipole are unchecked. About a fifth of the library was added after this comparison: most of its magnets, ordered alloys and semimetals, every crystal of over 24 atoms, and those with Pr, Nd or a noble gas.", "properties": {"valence offset": {"bar": "missed, with a mean error in a change of 0.92 eV, against a bar of 0.35 and 1.76 for predicting no change", "least_change_taken_as_resolved": "0.95 eV"}, "conduction offset": {"bar": "missed, with a mean error in a change of 0.70 eV, against a bar of 0.35 and 1.42 for predicting no change", "least_change_taken_as_resolved": "0.95 eV"}}}, "known_limit": "Our DFT code often warns that a k-mesh, which is shifted off Γ, lacks the crystal's symmetry. For 107 bulk crystals with that warning, the HSE06 gaps were within 0.1 eV of VASP's. Its effect on the slabs is untested.", "warnings": ["Nothing tests how far the two crystals would react in time, or whether this interface could be grown. Other faces, endings or oxygen contents can give very different values."], "caution": "Some of these results are doubtful; see the notes after them.", "substrate": {"formula": "AgInS2", "space_group": "I-42d", "lattice_lengths_A": [5.877, 5.877, 11.228], "face": "(101)", "cells_in_the_ending": 1, "outer_planes_before_relaxing": "S, In at 0.6 Å, S at 1.2 Å, In at 1.9 Å", "on_the_relaxed_bare_face": "each element's outermost atom lies at a depth of 0.0 Å for S, 1.2 Å for In and 3.0 Å for Ag", "hse06_gap_eV": 1.45, "r2scan_rvv10_gap_without_spin_orbit_coupling_eV": 0.78, "spin_orbit_coupling_included": true, "bare_ionisation_energy_eV": 6.42, "bare_electron_affinity_eV": 4.97}, "film": {"formula": "BaZnO2", "space_group": "P3_121", "lattice_lengths_A": [5.863, 5.863, 6.701], "face": "(01-12)", "cells_in_the_ending": 1, "outer_planes_before_relaxing": "O, O at 0.3 Å, Ba₃Zn₂O at 1.2 Å, ZnO at 1.5 Å (the cut goes through a plane of O₂, and leaves it partly filled, with O)", "on_the_relaxed_bare_face": "each element's outermost atom lies at a depth of 0.0 Å for O, 0.8 Å for Ba and 1.0 Å for Zn", "note": "The lattice lengths are the unstrained crystal's, and the bare levels the strained film's.", "hse06_gap_eV": 3.98, "r2scan_rvv10_gap_without_spin_orbit_coupling_eV": 2.82, "spin_orbit_coupling_included": true, "bare_ionisation_energy_eV": 5.87, "bare_electron_affinity_eV": 1.89}, "fit": "1 cell of BaZnO₂(01-12) on 2 of AgInS₂(101), with [2-1-10] along [010], in 74.5 Å² and 164 atoms; the film is strained by +4.2% and +0.2% in the plane and −1.8% along its normal", "values": {"valence_offset_eV": -1.19, "conduction_offset_eV": 1.33, "work_of_separation_J_per_m2": 1.26, "shortest_distance_across_A": 2.05, "interface_dipole_eV": -1.75, "alignment": "straddling (type I), with the lower conduction edge in AgInS₂ and the higher valence edge in AgInS₂"}, "standard_errors": {}, "definitions": {"valence_offset_eV": "The film's valence edge less the substrate's.", "conduction_offset_eV": "The film's conduction edge less the substrate's.", "work_of_separation_J_per_m2": "The energy to part the interface into two relaxed slabs, with the film still strained.", "shortest_distance_across_A": "The shortest distance between an atom of the substrate and one of the film.", "interface_dipole_eV": "How far joining raises the film's levels against the substrate's, from where a common vacuum level puts them."}, "search": ["the learned potential PET-MAD, with D3's dispersion, relaxed 64 placings of 2 pairs of endings, and has a work of separation of 1.25 J/m² for this one", "AgInS₂ ends, before relaxing and in one cell of its face, in S, In at 0.6 Å, S at 1.2 Å, In at 1.9 Å", "BaZnO₂ ends, before relaxing and in one cell of its face, in O, O at 0.3 Å, Ba₃Zn₂O at 1.2 Å, ZnO at 1.5 Å (the cut goes through a plane of O₂, and leaves it partly filled, with O)", "BaZnO₂ is chiral, and the search may have laid it in either hand"], "other_endings": ["in the same DFT with AgInS₂ ending in Ag, S at 0.7 Å, Ag at 1.3 Å, S at 2.0 Å, which ranks 0.44 J/m² behind: valence offset −0.55 eV, conduction offset +1.98 eV, dipole −0.94 eV and work of separation 0.82 J/m², with a bare ionisation energy of 6.26 eV for AgInS₂ and O–Ag nearest across (its joined cell's furthest atom, of Ag, moved 1.25 Å; less sure, for a rearranged joined cell)"], "bonding": "shortest distance across 2.05 Å (O–In, the film's atom first); contacts within 1.17 times their covalent radii and 0.7 Å of both atoms' shortest: O–In 2.7 per nm² at 2.05–2.08 Å, Zn–S 2.7 per nm² at 2.48–2.57 Å, Ba–S 5.4 per nm² at 3.08–3.56 Å", "structure": {"cell_A": [[5.877, 0.0, 0.0], [0.0, 12.673, 0.0], [0.0, 0.0, 57.6]], "symbols": "Ag S Ag S In S In S Ag S Ag S In S In S Ag S Ag S In S In S Ag S Ag S In S In S Ag S Ag S In S In S Ag S Ag S In S In S Ag S Ag S In S In S Ag S Ag S In S In S Ag S Ag S In S In S Ag S Ag S In S In S O O Zn O Ba Ba Zn Ba O Zn O O O O Zn O Ba Ba Zn Ba O Zn O O O O Zn O Ba Ba Zn Ba O Zn O O O O Zn O Ba Ba Zn Ba O Zn O O O O Zn O Ba Ba Zn Ba O Zn O O O O Zn O Ba Ba Zn Ba O Zn O O O O Zn O Ba Ba Zn Ba O Zn O O", "substrate_atoms": 80, "positions_from_the_learned_potential_A": [[3.04, 5.9, 7.23], [1.86, 1.02, 6.61], [0.29, 2.36, 7.96], [1.33, 4.72, 8.34], [2.85, 0.43, 8.75], [4.29, 2.31, 9.55], [2.94, 4.29, 10.2], [4.43, 6.17, 10.76], [5.88, 1.77, 11.48], [1.53, 3.7, 12.13], [5.88, 5.62, 12.78], [4.41, 1.24, 13.49], [2.94, 3.13, 14.08], [4.35, 5.06, 14.73], [5.88, 0.65, 15.39], [1.47, 2.54, 15.98], [5.88, 4.5, 16.69], [4.47, 0.09, 17.34], [2.94, 2.01, 17.99], [4.41, 3.96, 18.69], [2.94, 5.86, 19.29], [1.41, 1.45, 19.94], [5.88, 3.37, 20.59], [1.47, 5.27, 21.19], [2.94, 0.89, 21.89], [4.47, 2.81, 22.54], [2.94, 4.74, 23.2], [1.47, 0.35, 23.9], [5.88, 2.25, 24.5], [1.41, 4.17, 25.15], [5.88, 6.1, 25.8], [4.39, 1.67, 26.39], [2.91, 3.62, 27.14], [4.42, 5.58, 27.73], [5.69, 1.09, 28.44], [1.4, 3.0, 29.08], [5.77, 4.89, 29.67], [4.51, 0.37, 30.53], [2.84, 2.19, 30.94], [4.13, 4.32, 31.43], [0.11, 12.24, 7.23], [4.8, 7.36, 6.61], [3.23, 8.7, 7.96], [4.27, 11.06, 8.34], [5.79, 6.77, 8.75], [1.35, 8.65, 9.55], [0.0, 10.63, 10.2], [1.49, 12.51, 10.76], [2.94, 8.11, 11.48], [4.47, 10.03, 12.13], [2.94, 11.96, 12.78], [1.47, 7.57, 13.49], [5.88, 9.47, 14.08], [1.41, 11.4, 14.73], [2.94, 6.98, 15.39], [4.41, 8.88, 15.98], [2.94, 10.83, 16.69], [1.53, 6.42, 17.34], [5.88, 8.35, 17.99], [1.47, 10.3, 18.69], [5.88, 12.2, 19.29], [4.35, 7.78, 19.94], [2.94, 9.71, 20.59], [4.41, 11.61, 21.19], [5.88, 7.22, 21.89], [1.53, 9.15, 22.54], [5.88, 11.07, 23.2], [4.41, 6.69, 23.9], [2.94, 8.59, 24.5], [4.35, 10.51, 25.15], [2.94, 12.43, 25.8], [1.57, 7.9, 26.45], [0.28, 10.0, 26.85], [1.56, 11.96, 27.79], [2.74, 7.33, 28.76], [4.47, 9.31, 28.74], [3.16, 11.25, 29.53], [1.16, 6.77, 30.63], [5.76, 8.95, 30.75], [1.96, 10.16, 31.37], [1.61, 10.84, 50.99], [4.96, 2.29, 50.66], [3.35, 2.66, 49.97], [2.89, 8.19, 49.93], [0.33, 8.85, 50.22], [0.33, 0.13, 50.2], [3.49, 6.46, 49.72], [0.35, 4.28, 49.92], [3.02, 4.66, 49.76], [2.98, 10.32, 49.86], [4.67, 10.78, 49.13], [1.96, 1.96, 48.96], [5.22, 6.64, 48.73], [1.82, 10.38, 48.01], [0.06, 10.93, 47.56], [0.01, 3.88, 47.34], [3.22, 4.24, 47.14], [3.37, 8.5, 47.29], [0.76, 2.07, 47.34], [3.16, 12.55, 47.34], [0.0, 0.3, 47.25], [0.08, 5.96, 47.1], [1.83, 6.39, 46.42], [5.04, 10.19, 46.04], [2.1, 2.29, 45.83], [4.77, 6.06, 45.45], [3.01, 6.52, 44.82], [2.91, 12.14, 44.68], [0.26, 12.5, 44.6], [0.39, 4.02, 44.58], [3.71, 10.36, 44.58], [0.26, 8.22, 44.56], [2.92, 8.57, 44.49], [3.0, 1.53, 44.33], [4.77, 1.98, 43.71], [2.1, 5.75, 43.33], [5.04, 10.55, 43.09], [1.83, 1.64, 42.7], [0.07, 2.11, 42.08], [5.85, 7.73, 41.93], [3.2, 8.08, 41.85], [3.33, 12.28, 41.84], [0.77, 5.94, 41.83], [3.2, 3.8, 41.81], [5.85, 4.16, 41.74], [0.07, 9.78, 41.59], [1.83, 10.24, 40.96], [5.04, 1.34, 40.58], [2.1, 6.14, 40.34], [4.77, 9.9, 39.96], [3.01, 10.37, 39.33], [2.91, 3.32, 39.18], [0.26, 3.67, 39.11], [0.39, 7.87, 39.09], [3.71, 1.53, 39.09], [0.26, 12.06, 39.07], [2.92, 12.42, 38.99], [3.0, 5.37, 38.84], [4.77, 5.83, 38.22], [2.1, 9.6, 37.83], [5.07, 1.69, 37.63], [1.82, 5.51, 37.25], [0.07, 5.91, 36.59], [5.85, 11.53, 36.35], [3.18, 11.9, 36.32], [3.32, 3.44, 36.44], [0.82, 9.78, 36.26], [3.25, 7.68, 36.39], [0.04, 7.99, 36.29], [0.03, 0.89, 36.1], [1.8, 1.35, 35.58], [5.12, 5.22, 34.99], [2.14, 9.93, 34.72], [4.67, 1.07, 34.51], [2.93, 1.67, 33.97], [3.04, 7.2, 33.82], [0.37, 7.37, 33.77], [0.31, 11.81, 33.39], [3.49, 5.36, 33.7], [0.2, 3.13, 33.59], [2.65, 3.71, 34.01], [3.17, 9.11, 33.26], [4.99, 9.39, 32.64], [1.79, 1.3, 32.46]], "relaxed_positions_A": [[3.04, 5.9, 7.23], [1.86, 1.02, 6.61], [0.29, 2.36, 7.96], [1.33, 4.72, 8.34], [2.85, 0.43, 8.75], [4.29, 2.31, 9.55], [2.94, 4.29, 10.2], [4.43, 6.17, 10.76], [5.88, 1.77, 11.48], [1.53, 3.7, 12.13], [5.88, 5.62, 12.78], [4.41, 1.24, 13.49], [2.94, 3.13, 14.08], [4.35, 5.06, 14.73], [5.88, 0.65, 15.39], [1.47, 2.54, 15.98], [5.88, 4.5, 16.69], [4.47, 0.09, 17.34], [2.94, 2.01, 17.99], [4.41, 3.96, 18.69], [2.94, 5.86, 19.29], [1.41, 1.45, 19.94], [5.88, 3.37, 20.59], [1.47, 5.27, 21.19], [2.94, 0.89, 21.89], [4.47, 2.81, 22.54], [2.94, 4.74, 23.2], [1.47, 0.35, 23.9], [5.88, 2.25, 24.5], [1.41, 4.17, 25.15], [5.88, 6.1, 25.8], [4.39, 1.67, 26.39], [2.92, 3.63, 27.14], [4.42, 5.58, 27.73], [5.71, 1.1, 28.45], [1.41, 3.01, 29.08], [5.78, 4.91, 29.67], [4.51, 0.39, 30.53], [2.83, 2.2, 30.95], [4.15, 4.33, 31.43], [0.11, 12.24, 7.23], [4.8, 7.36, 6.61], [3.23, 8.7, 7.96], [4.27, 11.06, 8.34], [5.79, 6.77, 8.75], [1.35, 8.65, 9.55], [0.0, 10.63, 10.2], [1.49, 12.51, 10.76], [2.94, 8.11, 11.48], [4.47, 10.03, 12.13], [2.94, 11.96, 12.78], [1.47, 7.57, 13.49], [5.88, 9.47, 14.08], [1.41, 11.4, 14.73], [2.94, 6.98, 15.39], [4.41, 8.88, 15.98], [2.94, 10.83, 16.69], [1.53, 6.42, 17.34], [5.88, 8.35, 17.99], [1.47, 10.3, 18.69], [5.88, 12.2, 19.29], [4.35, 7.78, 19.94], [2.94, 9.71, 20.59], [4.41, 11.61, 21.19], [5.88, 7.22, 21.89], [1.53, 9.15, 22.54], [5.88, 11.07, 23.2], [4.41, 6.69, 23.9], [2.94, 8.59, 24.5], [4.35, 10.51, 25.15], [2.94, 12.43, 25.8], [1.57, 7.9, 26.44], [0.26, 9.98, 26.89], [1.56, 11.95, 27.78], [2.76, 7.33, 28.74], [4.45, 9.32, 28.75], [3.15, 11.27, 29.54], [1.17, 6.8, 30.62], [5.75, 8.96, 30.75], [1.95, 10.18, 31.38], [1.61, 10.82, 50.99], [4.95, 2.28, 50.66], [3.34, 2.64, 49.97], [2.89, 8.17, 49.93], [0.33, 8.84, 50.22], [0.32, 0.11, 50.21], [3.49, 6.44, 49.72], [0.34, 4.26, 49.92], [3.02, 4.65, 49.76], [2.97, 10.3, 49.87], [4.67, 10.77, 49.13], [1.96, 1.94, 48.97], [5.22, 6.62, 48.73], [1.81, 10.36, 48.02], [0.06, 10.92, 47.57], [0.0, 3.87, 47.35], [3.22, 4.22, 47.14], [3.36, 8.49, 47.29], [0.75, 2.05, 47.35], [3.16, 12.53, 47.34], [-0.0, 0.28, 47.26], [0.08, 5.94, 47.1], [1.82, 6.37, 46.43], [5.04, 10.17, 46.04], [2.1, 2.28, 45.84], [4.76, 6.04, 45.45], [3.0, 6.51, 44.83], [2.91, 12.13, 44.68], [0.25, 12.48, 44.6], [0.38, 4.0, 44.58], [3.7, 10.34, 44.58], [0.25, 8.2, 44.56], [2.91, 8.56, 44.49], [3.0, 1.51, 44.34], [4.76, 1.96, 43.71], [2.1, 5.74, 43.33], [5.04, 10.54, 43.09], [1.82, 1.63, 42.71], [0.06, 2.09, 42.08], [5.85, 7.71, 41.93], [3.19, 8.07, 41.85], [3.32, 12.26, 41.84], [0.76, 5.93, 41.84], [3.19, 3.79, 41.82], [5.85, 4.14, 41.74], [0.06, 9.77, 41.59], [1.82, 10.22, 40.96], [5.04, 1.32, 40.58], [2.1, 6.12, 40.34], [4.76, 9.89, 39.96], [3.0, 10.35, 39.34], [2.91, 3.3, 39.19], [0.25, 3.65, 39.11], [0.38, 7.85, 39.09], [3.7, 1.51, 39.09], [0.25, 12.05, 39.07], [2.91, 12.4, 39.0], [3.0, 5.35, 38.84], [4.76, 5.81, 38.22], [2.1, 9.58, 37.84], [5.06, 1.69, 37.63], [1.81, 5.49, 37.24], [0.06, 5.9, 36.59], [5.85, 11.52, 36.36], [3.17, 11.89, 36.34], [3.32, 3.44, 36.44], [0.81, 9.77, 36.27], [3.24, 7.66, 36.4], [0.03, 7.98, 36.29], [0.02, 0.88, 36.12], [1.8, 1.33, 35.57], [5.1, 5.22, 34.98], [2.14, 9.92, 34.73], [4.67, 1.06, 34.51], [2.93, 1.64, 33.97], [3.03, 7.19, 33.83], [0.36, 7.37, 33.78], [0.31, 11.8, 33.42], [3.48, 5.36, 33.69], [0.19, 3.12, 33.64], [2.66, 3.69, 33.99], [3.16, 9.11, 33.26], [4.99, 9.38, 32.65], [1.78, 1.29, 32.46]], "largest_force_eV_per_A": 0.041}, "notes_on_the_results": {"warnings": ["BaZnO₂'s bare levels, and so the dipole, are those of its partly filled plane, and may be far from a real surface's. So may the line-up, where the crystals hardly bond."]}, "run_times": ["structure search with the learned potential PET-MAD and D3 (164 atoms): 332 s on 16 vCPUs (Intel Xeon).", "r²SCAN+rVV10 potentials and edges of a bulk crystal in our DFT code, 2 runs (8 to 12 atoms): 7 to 10 s each on 16 vCPUs (AMD EPYC, Intel Xeon).", "HSE06 band edges of a bulk crystal in our DFT code, 2 runs (8 to 12 atoms): 13 to 20 s each on 16 vCPUs (AMD EPYC).", "r²SCAN+rVV10 relaxation of a slab in our DFT code, 5 runs (80 to 164 atoms): 52 to 1,480 s each on 16 vCPUs (AMD EPYC, Intel Xeon).", "r²SCAN+rVV10 single point of a slab in our DFT code, 5 runs (80 to 164 atoms): 36 to 735 s each on 16 vCPUs (AMD EPYC, Intel Xeon)."]}